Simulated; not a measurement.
{"series": "Adsorption of the disubstituted silanes, SiH2X2, on bare NiSi(010), in the setting Pnma, whose b is the shortest axis", "what_changes": "the group X", "about": "These values are gathered from the members' own records, and the series may have further members that aren't given here. A pair of members is compared in the methods that have both. The methods disagree on it if two put it in opposite orders, each by more than any stated margin, and it's otherwise too close to tell if one is within that margin. Signs are counted likewise. A percentage is null where the mean size is within the margin. Agreement between methods doesn't show that they're right.", "quantities": [{"quantity": "adsorption energy, in eV", "methods_and_checks": ["Plane-wave PAW DFT, with one adsorbate in a periodic slab's cell. A learned potential proposed the poses, r²SCAN+rVV10 relaxed the best, and the other functionals took its lowest structure, which they relaxed again on metals and left as it was elsewhere, so another form may be lower in them. Each value is for the lowest structure found in which the adsorbate stays whole, counted from the clean slab and the free adsorbate, and is negative for binding. A member that reacted in every start, or in effect in its lowest structure, is missing. Reactions weren't searched for and no barrier was calculated, so a member with no remark on a lower product may be only metastable too. Members can also differ in their cell, as each one's coverage shows, and unlike surfaces in their slab's thickness and in how fully they're ended."], "members": [{"member": "SiH2Cl2", "note": "0.9 per nm²; Cl bonded to the surface's Ni at 2.30 Å; counted from a metastable form of the clean slab; the search also met a lower product of a reaction, at -1.96 eV in r²SCAN+rVV10; its class is unchecked against measurements; its own record has a doubt", "r²SCAN+rVV10": -1.61, "rev-vdW-DF2": -1.35}, {"member": "SiH2I2", "note": "0.9 per nm²; I bonded to the surface's Si at 2.62 Å, with 1 I–Si bond much stretched; counted from a metastable form of the clean slab; the search also met a lower product of a reaction, at -3.16 eV in r²SCAN+rVV10; its class is unchecked against measurements; its own record has a doubt", "r²SCAN+rVV10": -2.45, "rev-vdW-DF2": -2.2}, {"member": "SiH2(NMe2)2", "note": "0.9 per nm²; Si bonded to the surface's Ni at 2.22 Å; counted from a metastable form of the clean slab; its class is unchecked against measurements; its own record has a doubt", "r²SCAN+rVV10": -2.47, "rev-vdW-DF2": -2.11, "vdW-DF2": -0.58}, {"member": "SiH2(NEt2)2", "note": "0.4 per nm²; Si bonded to the surface's Ni at 2.23 Å; counted from a metastable form of the clean slab; its class is unchecked against measurements", "r²SCAN+rVV10": -2.6, "rev-vdW-DF2": -2.26, "vdW-DF2": -0.59}, {"member": "SiH2(NHtBu)2", "note": "0.4 per nm²; Si bonded to the surface's Ni at 2.24 Å; counted from a metastable form of the clean slab; its class is unchecked against measurements", "r²SCAN+rVV10": -2.4, "rev-vdW-DF2": -2.09, "vdW-DF2": -0.48}], "agreement": {"margin": 0.05, "all methods": {"on_each_member's_sign": {"agree": 5, "disagree": 0}, "on_each_pair's_order": {"agree": 6, "disagree": 0, "too_close_to_tell": 4}}, "rev-vdW-DF2 against r²SCAN+rVV10": {"on_each_member's_sign": {"agree": 5, "disagree": 0}, "on_each_pair's_order": {"agree": 7, "disagree": 0, "too_close_to_tell": 3}, "mean_difference": 0.304, "mean_absolute_difference_as_percent_of_the_mean_size": 13.2, "mean_absolute_difference_in_changes_between_members_as_percent_of_their_mean_size": 14.6}, "vdW-DF2 against r²SCAN+rVV10": {"on_each_member's_sign": {"agree": 3, "disagree": 0}, "on_each_pair's_order": {"agree": 2, "disagree": 0, "too_close_to_tell": 1}, "mean_difference": 1.94, "mean_absolute_difference_as_percent_of_the_mean_size": 77.9, "mean_absolute_difference_in_changes_between_members_as_percent_of_their_mean_size": 60.0}}}]}